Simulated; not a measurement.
{"formula": "LaBeGe2", "space_group": "Cmcm", "property": "plasma frequency and Fermi velocity", "method": {"name": "r²SCAN", "program": "The DFT code and BoltzTraP2 26.3.1", "known_error": "In our tests on 28 metals, its plasma frequencies missed the measured ones by 13% in the median and were mostly too high, most of all in the magnets Fe and FeSn, at 1.7 and 2.6 times the measured."}, "notes": ["BoltzTraP2 interpolated the bands from 566 irreducible k-points. The sums over the Fermi surface are at 300 K, without spin–orbit coupling. The plasma frequency is Drude's, unscreened. All electrons are taken to have one mean free path λ, which isn't calculated. Correlations that make electrons heavier are left out."], "structure": {"cell": {"a": 4.417, "b": 16.361, "c": 4.3}, "sites": [["La", "4c", 0, 0.1066, 0.25], ["Be", "4c", 0, 0.3187, 0.25], ["Ge", "4c", 0, 0.4598, 0.25], ["Ge", "4c", 0, 0.7503, 0.25]], "relaxed_in": "r²SCAN", "starting_structure": "a guess, made by putting other elements into another crystal's structure, and relaxing or resizing it with learned potentials"}, "values": {"plasma_frequency_eV": 4.9, "rms_fermi_velocity_1e5_m_per_s": 7.48, "resistivity_times_mean_free_path_1e-16_ohm_m2": 17.5, "lowest_plasma_frequency_eV": 2.2, "highest_plasma_frequency_eV": 6.12, "resistivity_times_mean_free_path_along_best_axis_1e-16_ohm_m2": 11.6, "resistivity_times_mean_free_path_along_worst_axis_1e-16_ohm_m2": 50.2}, "ground_state": {"method": "r²SCAN", "program": "dft", "energy_above_hull_meV_per_atom": 18, "magnetic_order": "none"}, "notes_on_the_results": {"notes": ["The plasma frequency is 6.12 eV along c, 5.44 along a and 2.20 along b, with a root mean square of 4.90. On their own k-mesh, these sums have 0.32 states per eV and atom at the Fermi level.", "The resistivity times λ is 11.6 × 10⁻¹⁶ Ω m² along c, 15.3 along a and 50.2 along b, with a harmonic mean of 17.5."]}, "run_times": {"this_property": ["r²SCAN single point with band energies (8 atoms, 270 k-points, bands at 88 k-points): 24 s on 4 vCPUs (Intel Xeon).", "r²SCAN single point with band energies, 4 runs (8 atoms, 270 k-points): from 9 s (bands at 240 k-points) to 14 s (bands at 566 k-points) on 16 vCPUs (Intel Xeon), summing to 43 s.", "BoltzTraP2, band interpolation and Boltzmann transport, 3 runs (8 atoms, 5 bands): from 8 s (88 irreducible k-points) to 9 s (566 irreducible k-points) on 4 vCPUs (Intel Xeon), summing to 26 s.", "Together these used 15 vCPU-minutes."]}}